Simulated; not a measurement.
{"material": "P4₁2₁2 Ti₅Si₄(001) on P-4m2 HgCdTe₂(001) [zincblende (100)]", "family": "metals on semiconductors and insulators", "design": {"substrate": "HgCdTe2", "film": "Ti5Si4", "fit": 1}, "method": "One abrupt interface between two stoichiometric slabs in vacuum, at 0 K, with the film strained to the substrate. Indices are on the axes of each space group's standard setting. Each crystal was relaxed beforehand in r²SCAN+rVV10 in VASP. The learned potential PET-MAD ranked its faces and endings, and with D3 chose the arrangement, and but for magnetic metals and some other magnets set the film's thinning and inner displacements and each slab's far face, which DFT holds as they are. r²SCAN+rVV10 in our DFT code (PAW, 480 eV, dipole correction) relaxed up to 6 Å on each side of the interface, and the same atoms of each slab alone, for up to three pairs of endings. The values are those of the pair with the highest work of separation less the cost of its two cuts, which is the potential's less what the bare slabs gain in DFT. Band edges are those of the unstrained bulk crystals in HSE06, plus any spin–orbit shift from r²SCAN in VASP, lined up by the atoms' potentials in each slab's middle, and followed to the interface along any field there.", "check_against_measurements": {"summary": "The barriers were compared with published measurements on 249 pairs, whatever face was measured and with a pair's two barriers related by its measured gap, and were 0.45 eV off for electrons and 0.53 for holes (root mean square), with the largest misses on wide gaps. Their differences between two substrates under one metal beat predicting none, though for electrons only narrowly without the gaps of over 5 eV, but those between two metals on one substrate didn't: they were 0.44 eV off against 0.38, though 70% of those measured at 0.2 eV or more had the right sign. The works were compared with those of 62 pairs, mostly from liquid drops on ceramics or glass and then raised by 28% (the median by which the solid metals' calculated surface energies exceed their liquids' measured surface tensions), and were 0.76 J/m² too high on average, most of all on nitrides, SiC and diamond, and their differences were worse than predicting none (1.04 against 0.54 J/m²). The dipole is unchecked. Where two metals' barriers were calculated to differ by 0.65 eV or more, the measured difference was typically a third of that, so a ranking of metals is the calculation's, and may not hold in real contacts. The 25 electron barriers that were calculated at 0.6 eV or less, with 1.5 eV or more for holes, were 0.5 eV too low on average. About a fifth of the library was added after this comparison: most of its magnets, ordered alloys and semimetals, every crystal of over 24 atoms, and those with Pr, Nd or a noble gas. Eleven electron barriers with those metals, seven of them Cr's, were then 0.77 eV off, or 0.43 without Cr on BN, which was 2.2 eV too low. Three more were stopped unfinished.", "properties": {"electron barrier": {"bar": "missed, with an error in a change of substrate of 0.63 eV, against a bar of 0.40 and 1.31 for predicting no change", "least_change_taken_as_resolved": "0.65 eV"}, "hole barrier": {"bar": "missed, with an error in a change of substrate of 0.80 eV, against a bar of 0.40 and 1.71 for predicting no change", "least_change_taken_as_resolved": "0.8 eV"}}, "failed": {"a barrier's change between two metals on one substrate": "an error of 0.44 eV, against a bar of 0.40 and 0.38 for predicting no change", "work of separation": "an error in a change of 1.04 J/m², against a bar of 0.45 and 0.54 for predicting no change"}}, "warnings": ["Spin–orbit coupling may close or invert HgCdTe₂'s gap, which these edges don't allow for, so they may be out by a few tenths of an eV.", "Under this face, HgCdTe₂'s ordered cell has planes with unlike shares of Hg and Cd, where a random alloy's are alike. So its bare levels and the values belong to this ordering and ending, and needn't be the alloy's.", "HgCdTe₂ is a small ordered cell, which stands for a crystal whose mixed atoms are usually disordered. Its gap and band edges may differ from a random one's by a few tenths of an eV.", "Only those faces of Ti₅Si₄ that have small cells were tried, so it may have one of lower energy.", "Nothing tests how far the two crystals would react in time, or whether this interface could be grown. Other faces, endings or oxygen contents can give very different values."], "caution": "Some of these results are doubtful; see the notes after them.", "substrate": {"formula": "HgCdTe2", "space_group": "P-4m2", "lattice_lengths_A": [4.609, 4.609, 6.555], "face": "(001)", "cells_in_the_ending": 2, "outer_planes_before_relaxing": "Hg, Te₂ at 1.6 Å", "on_the_relaxed_bare_face": "each element's outermost atom lies at a depth of 0.0 Å for Hg, 0.1 Å for Te and 1.8 Å for Cd", "hse06_gap_eV": 0.43, "r2scan_rvv10_gap_without_spin_orbit_coupling_eV": 0.29, "spin_orbit_coupling_included": true, "bare_ionisation_energy_eV": 5.08, "bare_electron_affinity_eV": 4.64}, "film": {"formula": "Ti5Si4", "space_group": "P4_12_12", "lattice_lengths_A": [6.679, 6.679, 12.144], "face": "(001)", "cells_in_the_ending": 1, "outer_planes_before_relaxing": "Ti, Ti at 0.4 Å, Si₂ at 0.9 Å, Ti₂ at 1.5 Å", "on_the_relaxed_bare_face": "each element's outermost atom lies at a depth of 0.0 Å for Ti and 0.4 Å for Si", "note": "The lattice lengths are the unstrained crystal's, and the bare levels the strained film's.", "bare_work_function_eV": 3.53}, "fit": "1 cell of Ti₅Si₄(001) on 2 of HgCdTe₂(001), with [010] along [110], in 42.5 Å² and 68 atoms; the film is strained by −2.4% and −2.4% in the plane and +1.3% along its normal", "values": {"electron_barrier_eV": 0.01, "hole_barrier_eV": 0.42, "work_of_separation_J_per_m2": 1.61, "shortest_distance_across_A": 2.66, "interface_dipole_eV": -1.13}, "standard_errors": {"work_of_separation_J_per_m2": 0.03, "electron_barrier_eV": 0.26, "hole_barrier_eV": 0.26, "interface_dipole_eV": 0.46, "shortest_distance_across_A": 0.03}, "definitions": {"electron_barrier_eV": "The substrate's conduction edge less the Fermi level.", "hole_barrier_eV": "The Fermi level less the substrate's valence edge.", "work_of_separation_J_per_m2": "The energy to part the interface into two relaxed slabs, with the film still strained.", "shortest_distance_across_A": "The shortest distance between an atom of the substrate and one of the film.", "interface_dipole_eV": "How far joining raises the film's levels against the substrate's, from where a common vacuum level puts them.", "standard_errors": "Rough allowances for tied endings, a field in a slab, charge in r²SCAN's bands or a semimetal's gap on the k-mesh. They aren't statistical, and leave out the method's own error."}, "search": ["the learned potential PET-MAD, with D3's dispersion, relaxed 48 placings of 3 pairs of endings, and has a work of separation of 1.77 J/m² for this one", "HgCdTe₂(001) is made neutral by a partly filled outer plane, and ends, before relaxing and in 2 cells of its face, in Hg, Te₂ at 1.6 Å", "Ti₅Si₄ ends, before relaxing and in one cell of its face, in Ti, Ti at 0.4 Å, Si₂ at 0.9 Å, Ti₂ at 1.5 Å", "HgCdTe₂'s indices are on its ordered cell's axes, and its (001) is the (100) face of its parent zincblende", "Ti₅Si₄ is chiral, and the search may have laid it in either hand"], "other_endings": ["in the same DFT with Ti₅Si₄ ending in Si, Ti at 0.4 Å, Ti at 0.8 Å, Ti at 1.2 Å (the cut goes through a plane of Si₂, and leaves it partly filled, with Si), which ranks 0.08 J/m² behind: electron barrier −0.32 eV, hole barrier 0.75 eV, dipole −0.31 eV and work of separation 1.67 J/m², with a bare work function of 4.02 eV for Ti₅Si₄ and Ti–Te nearest across (its joined cell's furthest atom, of Hg, moved 2.77 Å; less sure, for charge in r²SCAN's own bands, a negative barrier, a rearranged joined cell and a rearranged bare slab)", "in the same DFT with Ti₅Si₄ ending in Ti, Si₂ at 0.5 Å, Ti₂ at 1.1 Å, Si₂ at 1.8 Å, which ranks 0.33 J/m² behind: electron barrier −0.20 eV, hole barrier 0.63 eV, dipole −0.04 eV and work of separation 1.28 J/m², with a bare work function of 4.41 eV for Ti₅Si₄ and Si–Hg nearest across (its joined cell's furthest atom, of Hg, moved 0.94 Å; less sure, for charge in r²SCAN's own bands, a negative barrier and a rearranged bare slab)", "another pair of endings ties with the first, in this ranking or in the potential's alone, so its values could have come first"], "bonding": "shortest distance across 2.66 Å (Ti–Te, the film's atom first); contacts within 1.17 times their covalent radii and 0.7 Å of both atoms' shortest: Ti–Te 14.1 per nm² at 2.66–2.93 Å, Si–Te 2.4 per nm² at 2.75 Å, Ti–Cd 4.7 per nm² at 2.89–3.33 Å, Ti–Hg 9.4 per nm² at 3.09–3.20 Å", "structure": {"cell_A": [[4.609, 4.609, 0.0], [-4.609, 4.609, 0.0], [0.0, 0.0, 50.4]], "symbols": "Hg Te Te Cd Cd Te Te Hg Hg Te Te Cd Cd Te Te Hg Hg Te Te Cd Cd Te Te Hg Hg Te Te Cd Cd Te Te Hg Ti Si Si Ti Ti Si Si Ti Ti Ti Si Si Ti Ti Si Si Ti Ti Ti Si Si Ti Ti Si Si Ti Ti Ti Si Si Ti Ti Si Si Ti Ti", "substrate_atoms": 32, "positions_from_the_learned_potential_A": [[0.0, 0.0, 7.22], [0.0, 6.58, 7.33], [-0.0, 2.63, 7.34], [-2.3, 6.91, 9.03], [2.3, 6.9, 9.03], [2.32, 4.6, 10.67], [-2.32, 4.6, 10.67], [0.0, 0.0, 12.31], [0.0, 4.61, 12.31], [-0.0, 6.91, 13.96], [0.0, 2.3, 13.96], [-2.3, 6.91, 15.59], [2.3, 6.91, 15.59], [2.3, 4.61, 17.22], [-2.3, 4.61, 17.22], [0.0, 0.0, 18.87], [0.0, 4.61, 18.87], [-0.0, 6.91, 20.52], [0.0, 2.3, 20.52], [-2.3, 6.91, 22.15], [2.3, 6.91, 22.15], [2.3, 4.61, 23.78], [-2.3, 4.61, 23.78], [0.0, 0.0, 25.42], [0.0, 4.61, 25.42], [-0.04, 6.91, 27.08], [-0.01, 2.3, 27.08], [2.27, 2.65, 28.83], [2.27, 6.85, 28.72], [-3.81, 4.57, 30.24], [-0.47, 4.51, 30.23], [2.51, 5.02, 30.86], [2.44, 4.51, 43.08], [-4.21, 4.55, 43.18], [-0.09, 4.53, 42.8], [0.12, 6.88, 42.29], [0.14, 2.19, 42.22], [2.45, 6.45, 41.54], [2.46, 2.61, 41.48], [-2.18, 4.54, 41.22], [4.02, 4.54, 40.71], [1.05, 4.54, 40.26], [1.01, 7.32, 39.92], [1.02, 1.78, 39.8], [-1.28, 2.17, 39.18], [-1.25, 6.82, 39.13], [-0.88, 4.51, 38.58], [2.86, 4.52, 38.41], [-3.62, 4.53, 38.04], [0.99, 6.11, 37.64], [1.0, 3.1, 37.24], [-1.75, 3.1, 36.87], [-0.87, 7.72, 36.71], [-1.26, 5.41, 36.14], [3.34, 5.45, 36.11], [1.02, 1.22, 35.45], [1.0, 4.93, 35.37], [1.05, 7.71, 35.02], [-0.57, 3.1, 34.54], [2.46, 3.09, 34.2], [-2.13, 4.99, 33.75], [2.46, 5.84, 33.78], [0.13, 0.77, 32.99], [0.18, 5.32, 32.94], [-0.15, 7.64, 32.61], [0.61, 3.01, 32.26], [-2.17, 3.13, 32.04], [-2.07, 6.27, 31.5]], "relaxed_positions_A": [[0.0, 0.0, 7.22], [0.0, 6.58, 7.33], [-0.0, 2.63, 7.34], [-2.3, 6.91, 9.03], [2.3, 6.9, 9.03], [2.32, 4.6, 10.67], [-2.32, 4.6, 10.67], [0.0, 0.0, 12.31], [0.0, 4.61, 12.31], [0.0, 6.91, 13.96], [0.0, 2.3, 13.96], [-2.3, 6.91, 15.59], [2.3, 6.91, 15.59], [2.3, 4.61, 17.22], [-2.3, 4.61, 17.22], [0.0, 0.0, 18.87], [0.0, 4.61, 18.87], [0.0, 6.91, 20.52], [0.0, 2.3, 20.52], [-2.3, 6.91, 22.15], [2.3, 6.91, 22.15], [2.3, 4.61, 23.78], [-2.3, 4.61, 23.78], [0.0, 0.0, 25.42], [0.0, 4.61, 25.42], [0.01, 6.91, 27.08], [-0.01, 2.3, 27.08], [2.3, 2.66, 28.79], [2.3, 6.71, 28.82], [-3.83, 4.57, 30.26], [-0.54, 4.58, 30.19], [2.46, 4.82, 30.91], [2.46, 4.52, 43.06], [-4.19, 4.55, 43.16], [-0.08, 4.53, 42.79], [0.14, 6.88, 42.27], [0.16, 2.19, 42.21], [2.46, 6.45, 41.53], [2.47, 2.62, 41.47], [-2.16, 4.54, 41.2], [4.04, 4.54, 40.69], [1.07, 4.54, 40.24], [1.03, 7.32, 39.91], [1.04, 1.78, 39.79], [-1.26, 2.17, 39.16], [-1.23, 6.82, 39.12], [-0.86, 4.51, 38.56], [2.88, 4.52, 38.39], [-3.6, 4.53, 38.03], [1.01, 6.11, 37.63], [1.01, 3.1, 37.22], [-1.74, 3.11, 36.85], [-0.85, 7.72, 36.69], [-1.25, 5.41, 36.1], [3.34, 5.45, 36.08], [1.03, 1.23, 35.43], [1.02, 4.94, 35.34], [1.06, 7.72, 34.98], [-0.57, 3.1, 34.52], [2.46, 3.1, 34.13], [-2.14, 4.99, 33.74], [2.46, 5.86, 33.76], [0.12, 0.78, 32.96], [0.17, 5.33, 32.93], [-0.14, 7.63, 32.56], [0.54, 3.02, 32.19], [-2.18, 3.1, 32.0], [-2.09, 6.29, 31.51]], "largest_force_eV_per_A": 0.034}, "notes_on_the_results": {"known_limit": "Against measurements of liquid metals on crystals with a gap, this method's works of separation did worse than predicting no change. They are those of ideal, clean faces, and can be many times the measured ones, above all on diamond, SiC and nitrides. ", "warnings": ["HgCdTe₂'s bare levels, and so the dipole, are those of its partly filled plane, and may be far from a real surface's. So may the line-up, where the crystals hardly bond.", "The Fermi level has reached r²SCAN's own conduction band, whose carriers hold it back, so the barriers are less sure. The edges are read just behind the relaxed atoms.", "The joined cell has rearranged, moving an atom of Te in HgCdTe₂ by 3.1 Å, and another search could end elsewhere.", "Alone, the slab of HgCdTe₂ has rearranged, moving an atom of Hg by 1.5 Å. Its bare levels are that slab's, and the work is measured against it."]}, "run_times": ["structure search with the learned potential PET-MAD and D3 (68 atoms): 298 s on 16 vCPUs (AMD EPYC).", "r²SCAN+rVV10 potentials and edges of a bulk crystal in our DFT code (4 atoms): 4 s on 16 vCPUs (AMD EPYC).", "HSE06 band edges of a bulk crystal in our DFT code (4 atoms): 8 s on 16 vCPUs (AMD EPYC).", "r²SCAN+rVV10 relaxation of a slab in our DFT code, 7 runs (32 to 68 atoms): 45 to 310 s each on 16 vCPUs (AMD EPYC).", "r²SCAN+rVV10 single point of a slab in our DFT code, 7 runs (32 to 68 atoms): 27 to 241 s each on 16 vCPUs (AMD EPYC)."]}